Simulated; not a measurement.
{"property": "nucleation of a metal on a surface: a small cluster, flat against heaped", "metal": "Pt", "atoms": 5, "substrate": "hydroxylated α-Al₂O₃(0001), with 15.3 bridging OH per nm²", "series": ["Pt clusters on hydroxylated α-Al₂O₃(0001), with 15.3 bridging OH per nm², by the number of atoms", "Clusters of 5 atoms on hydroxylated α-Al₂O₃(0001), with 15.3 bridging OH per nm², by the metal", "Clusters of 5 Pt atoms, by the substrate"], "slab": "The slab was cut from the bulk crystal, with 4 Al–O₃–Al layers, of which the lowest is held. Each outer Al was replaced by three H. Its back is bare and relaxed. Its cell has 154 atoms.", "method": "Plane-wave PAW DFT, with a dipole correction, a 2×2 k-mesh and 0.03 eV of Gaussian smearing, from which the energies are extrapolated to none. r²SCAN+rVV10 (cutoff 570 eV) chose the structures. PBEsol (510 eV) and rev-vdW-DF2 (510 eV) relaxed those again wherever they give a value, with no wider search. All are on r²SCAN+rVV10's lattice. In the DFT code each final energy had a search for lower electronic states with collinear spins, which doesn't try every magnetic order. There is no spin–orbit, zero-point or thermal term, and no vibrations were calculated. The free atom is in each method's lowest state, which needn't be the real atom's.", "search": "The learned potentials PET-MAD-S v1.6.0 and PET-OMat-S v1.0.0 (with D3) and a third one relaxed 530 random, grown and altered starts, and any that split or came within 4.3 Å of its periodic image was dropped. r²SCAN+rVV10 at 450 eV on a 1×1 k-mesh shifted off Γ began to relax 21 of their low structures, and went on with 9, of which 2 had the full settings. A potential also chose some of the relaxations' steps, but every structure here ends on DFT's own forces (at most 0.06 eV/Å, or 0.08 in the other relaxed methods).", "definitions": "A cluster is heaped if an atom sits on top of others, or stands over 1.2 Å above one and clearly further from the slab, so an upright one counts. Any other is called flat, and can be tilted, puckered or even three-dimensional. Either may be a saddle. One under which a bond of the slab has parted counts apart, as reacted. Reactions, alloying and defects weren't searched for. But for their difference, the energies are of the lower of flat and heaped, and a positive binding is a gain.", "known_errors": "This method missed our own marks against measurements. In r²SCAN+rVV10, dimers' binding on metals had a median error of 47% (0.09 eV; always guessing the measured median gives 34%), too strong in 6 of 14, with the right sign in 10 of 11 changes over 0.1 eV. Lone atoms' binding, nearly all on metals, had a median error of 26% (0.53 eV; always guessing the measured median gives 15%), too strong in 21 of 26, with the right sign in 48 of 62 changes over 0.1 eV. Whether the flat cluster of six is the lower gave the observed wetting in 50 of 59 pairs, and wrongly said 'wets' in 9 and 'does not wet' in 0, while guessing that metals alone are wetted gets 50. No nitride, silica or passivated face was among these. A search of twice the effort from another seed, on 25 random pairs of this sort, ended over 0.1 eV lower for 8 of 129 structures and as much higher for 1 (by at most 1.2 eV, or 11% of that one's binding against free atoms). It found 6 forms that the first hadn't, and missed 3. With a denser mesh (and a metal one layer thicker) or a wider sheet, the binding per atom of 12 clusters of four against free atoms moved by at most 0.09 eV (2%). Heaped less flat moved by at most 0.11 eV (10% of its mean size), but for one case whose new search missed the lowest heap, by 2.0 eV.", "doubts": ["Some of these results are doubtful; see the notes after them."], "energies_eV": {"binding per atom, against lone adatoms": {"r²SCAN+rVV10": 1.75, "PBEsol": 1.82, "rev-vdW-DF2": 1.67}, "binding of the last atom, against a lone adatom": {"r²SCAN+rVV10": 2.48, "PBEsol": 2.63, "rev-vdW-DF2": 2.57}, "energy per atom over the bulk metal": {"r²SCAN+rVV10": 2.37, "PBEsol": 2.39, "rev-vdW-DF2": 2.2}, "binding per atom, against free atoms": {"r²SCAN+rVV10": 3.74, "PBEsol": 4.03, "rev-vdW-DF2": 3.71}, "binding against two clusters, of 3 and 2 atoms": {"r²SCAN+rVV10": 2.89, "PBEsol": 3.32, "rev-vdW-DF2": 3.0}}, "agreement_on_the_sign": {"binding per atom, against lone adatoms": "all 3 methods agree"}, "forms_not_found": {"flat": "Of the flat structures that r²SCAN+rVV10 followed, 10 became heaped."}, "structures_in_r²SCAN+rVV10": {"surface_cell_ang": [[12.58, 0.0], [-6.29, 10.89]], "heaped": {"shape": "planar", "raised_atoms": 2, "distances_between_neighbours_ang": [2.39, 2.42, 2.42, 2.43, 2.51, 2.56, 3.35], "each_atom's_nearest_in_the_slab_ang": ["H 4.20", "H 4.08", "O 2.09", "O 2.13", "H 2.59, H 2.66"], "heights_over_the_clean_slab's_highest_atom_but_H_ang": [4.52, 4.43, 2.03, 2.12, 3.22], "largest_move_of_a_slab_atom_but_H_ang": 0.14, "bader_charge_e": -0.21, "atoms'_Hirshfeld_moments_muB": [0.7, 0.7, 0.1, 0.2, 0.4], "moment_of_the_cell_muB": 2.0, "highest_filled_and_lowest_empty_level_on_the_mesh_from_the_vacuum_eV": [-4.8, -4.53], "binding_within_the_cluster_lifted_off_and_frozen_eV": 15.04, "binding_of_that_frozen_cluster_to_the_slab_eV": 3.64, "distance_to_its_periodic_image_ang": 8.7, "atoms_from_its_middle_ang": ["Pt 1.52 -0.91 1.26", "Pt -0.56 0.26 1.17", "Pt -0.32 0.36 -1.23", "Pt 1.68 -1.15 -1.15", "Pt -2.32 1.43 -0.05"], "nearest_slab_atoms_ang": ["O -0.10 0.51 -3.31", "O 1.79 -1.48 -3.25", "H 2.76 0.68 -2.43", "H 0.65 1.15 -3.38", "H -2.52 0.23 -2.41", "H 2.23 -2.35 -3.32", "H -1.60 2.25 -2.40", "H -0.64 -2.25 -2.37", "H 1.36 -3.76 -2.87", "O 2.64 0.97 -3.34", "O -2.71 0.06 -3.35", "O -0.89 -2.15 -3.30", "O -1.82 2.50 -3.31", "Al 0.23 -1.07 -4.22", "H 1.00 3.24 -2.39", "O 4.31 -1.04 -3.30"]}}, "lone_adatom": {"binding_against_the_free_atom_eV": {"r²SCAN+rVV10": 1.98, "PBEsol": 2.21, "rev-vdW-DF2": 2.03}, "in_r²SCAN+rVV10": {"each_atom's_nearest_in_the_slab_ang": ["O 1.97"], "heights_over_the_clean_slab's_highest_atom_but_H_ang": [1.96], "largest_move_of_a_slab_atom_but_H_ang": 0.12, "bader_charge_e": -0.18, "atoms'_Hirshfeld_moments_muB": [0.0], "moment_of_the_cell_muB": 0.0, "highest_filled_and_lowest_empty_level_on_the_mesh_from_the_vacuum_eV": [-4.69, -2.9]}}, "free_atom's_unpaired_electrons": {"r²SCAN+rVV10": 2.0, "PBEsol": 2.0, "rev-vdW-DF2": 2.0, "HSE06+D3(BJ)": 2.0}, "bulk_metal_cohesive_energy_eV": {"r²SCAN+rVV10": 6.11, "PBEsol": 6.41, "rev-vdW-DF2": 5.9}, "clean_slab_in_r²SCAN+rVV10": {"band_edges_from_the_vacuum_on_a_3x3_mesh_through_Gamma_eV": [-5.57, -0.57]}, "other_runs": "Those of the lone adatom, the clean slab and the other references are in this pair's record of two atoms, and each smaller cluster's in its own.", "notes_on_the_results": {"doubts": ["The program questioned the state or energy of the free atom in PBEsol (fractionally_occupied_shell) and the free atom in rev-vdW-DF2 (fractionally_occupied_shell)."]}, "run_times": ["relaxations with a learned potential, and not DFT, 4 runs (159 atoms): 2 to 29 s each on one shared H100.", "search for a cluster's structures on the learned potential PET-MAD-S v1.6.0 (159 atoms): 1,286 s on 8 vCPUs (AMD EPYC).", "search for a cluster's structures on the learned potential PET-OMat-S v1.0.0 (159 atoms): 2,011 s on 8 vCPUs (AMD EPYC).", "r²SCAN+rVV10 points of a first look at a cluster (first steps chosen on PET-MAD-S v1.6.0, corrected to them), in the DFT code, 5 runs (159 atoms): 181 to 306 s each on 8 vCPUs (AMD EPYC, Intel Xeon).", "r²SCAN+rVV10 points of a first look at a cluster (first steps chosen on PET-OMat-S v1.0.0, corrected to them), in the DFT code, 12 runs (159 atoms): 138 to 416 s each on 8 vCPUs (AMD EPYC, Intel Xeon).", "r²SCAN+rVV10 points of a first look at a cluster, in the DFT code, 4 runs (159 atoms): 200 to 426 s each on 8 vCPUs (AMD EPYC, Intel Xeon).", "r²SCAN+rVV10 points that relax a cluster (first steps chosen on PET-OMat-S v1.0.0, corrected to them), in the DFT code, 3 runs (159 atoms): 619 to 2,034 s each on 8 vCPUs (AMD EPYC, Intel Xeon).", "r²SCAN+rVV10 points that relax a cluster (first steps chosen on PET-MAD-S v1.6.0, corrected to them), in the DFT code, 5 runs (159 atoms): 110 to 3,270 s each on 8 vCPUs (AMD EPYC, AMD EPYC 9755, Intel Xeon).", "r²SCAN+rVV10 points that relax a cluster, in the DFT code (159 atoms): 392 s on 8 vCPUs (AMD EPYC 9755).", "r²SCAN+rVV10 points that relax a cluster, with the search for lower states (first steps chosen on PET-MAD-S v1.6.0, corrected to them), in the DFT code, 2 runs (159 atoms): 648 to 930 s each on 16 vCPUs (AMD EPYC).", "PBEsol points that relax a cluster, with the search for lower states (first steps chosen on PET-MAD-S v1.6.0, corrected to them), in the DFT code (159 atoms): 331 s on 16 vCPUs (AMD EPYC).", "rev-vdW-DF2 points that relax a cluster, with the search for lower states (first steps chosen on PET-MAD-S v1.6.0, corrected to them), in the DFT code (159 atoms): 600 s on 16 vCPUs (Intel Xeon).", "r²SCAN+rVV10 single points of a cluster lifted off its slab, with the search for lower states, in the DFT code (5 atoms): 1,383 s on 8 vCPUs (AMD EPYC 9755)."]}